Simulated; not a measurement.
{"series": "Cl at the Σ5 (310)[001] symmetric tilt boundary of bcc metals", "what_changes": "the host", "about": "These values are gathered from the members' own records, and the series may have further members that aren't given here. A pair of members is compared in the methods that have both. The methods disagree on it if two put it in opposite orders, each by more than any stated margin, and it's otherwise too close to tell if one is within that margin. Signs are counted likewise. A percentage is null where the mean size is within the margin. Agreement between methods doesn't show that they're right.", "quantities": [{"quantity": "segregation energy, in eV: the guest's lowest form at the boundary less its lowest in the bulk, so negative where it's bound", "methods_and_checks": ["r²SCAN relaxations, from a learned potential's search, with the other methods as single points on those structures, scaled to their own lattices. They're at 0 K, with one guest in a small periodic cell. In our tests on 14 cases in metals, twice the area moved the lowest segregation energy by 0.04 eV on average (6% of the mean size, and at most 0.20 eV), and the change in the work of separation by 0.05 eV on average (5% of the mean size, and at most 0.39 eV). Harder searches on other potentials found a form over 0.05 eV lower, in the bulk or at the boundary, in none of 40 random cases, and on the faces in 1 of 40. This sort missed its lab check, of segregation energies in metals. Differences between guests' enthalpies in one metal were off by 0.43 eV, or 139% of their measured size. The median of three of our higher-energy boundaries stood for a polycrystal. Ours is the lowest site's energy at 0 K, while a measurement is made hot, and averages over many sites."], "members": [{"member": "Mo", "r²SCAN": -1.8, "PBEsol": -1.56, "RPBE": -1.55}, {"member": "W", "r²SCAN": -2.34, "PBEsol": -2.04, "RPBE": -2.06}], "agreement": {"margin": 0.05, "all methods": {"on_each_member's_sign": {"agree": 2, "disagree": 0}, "on_each_pair's_order": {"agree": 1, "disagree": 0}}, "PBEsol against r²SCAN": {"on_each_member's_sign": {"agree": 2, "disagree": 0}, "on_each_pair's_order": {"agree": 1, "disagree": 0}, "mean_difference": 0.27, "mean_absolute_difference_as_percent_of_the_mean_size": 13.0, "mean_absolute_difference_in_changes_between_members_as_percent_of_their_mean_size": 11.1}, "RPBE against r²SCAN": {"on_each_member's_sign": {"agree": 2, "disagree": 0}, "on_each_pair's_order": {"agree": 1, "disagree": 0}, "mean_difference": 0.265, "mean_absolute_difference_as_percent_of_the_mean_size": 12.8, "mean_absolute_difference_in_changes_between_members_as_percent_of_their_mean_size": 5.6}}}, {"quantity": "change in the ideal work of separation, in eV for each guest, when the boundary is parted into two free faces, with the guest in its lowest form on or just under either face", "methods_and_checks": ["r²SCAN relaxations, from a learned potential's search, with the other methods as single points on those structures, scaled to their own lattices. They're at 0 K, with one guest in a small periodic cell. In our tests on 14 cases in metals, twice the area moved the lowest segregation energy by 0.04 eV on average (6% of the mean size, and at most 0.20 eV), and the change in the work of separation by 0.05 eV on average (5% of the mean size, and at most 0.39 eV). Harder searches on other potentials found a form over 0.05 eV lower, in the bulk or at the boundary, in none of 40 random cases, and on the faces in 1 of 40. This sort passed its lab check, of the sign of a guest's effect on cohesion in metals. Most of those measurements are loose, and the size of the change is unchecked."], "members": [{"member": "Mo", "r²SCAN": -4.77, "PBEsol": -4.33, "RPBE": -4.72}, {"member": "W", "r²SCAN": -5.57, "PBEsol": -5.02, "RPBE": -5.39}], "agreement": {"margin": 0.05, "all methods": {"on_each_member's_sign": {"agree": 2, "disagree": 0}, "on_each_pair's_order": {"agree": 1, "disagree": 0}}, "PBEsol against r²SCAN": {"on_each_member's_sign": {"agree": 2, "disagree": 0}, "on_each_pair's_order": {"agree": 1, "disagree": 0}, "mean_difference": 0.495, "mean_absolute_difference_as_percent_of_the_mean_size": 9.6, "mean_absolute_difference_in_changes_between_members_as_percent_of_their_mean_size": 13.8}, "RPBE against r²SCAN": {"on_each_member's_sign": {"agree": 2, "disagree": 0}, "on_each_pair's_order": {"agree": 1, "disagree": 0}, "mean_difference": 0.115, "mean_absolute_difference_as_percent_of_the_mean_size": 2.2, "mean_absolute_difference_in_changes_between_members_as_percent_of_their_mean_size": 16.3}}}]}